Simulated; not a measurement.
{"material": "P4₂/mnm GeO₂(101) on R-3m Bi₂Te₃(0001)", "family": "junctions of semiconductors and insulators", "design": {"substrate": "Bi2Te3", "film": "GeO2", "fit": 1}, "method": "One abrupt interface between two stoichiometric slabs in vacuum, at 0 K, with the film strained to the substrate. Indices are on the axes of each space group's standard setting. Each crystal was relaxed beforehand in r²SCAN+rVV10 in VASP. The learned potential PET-MAD ranked its faces and endings, and with D3 chose the arrangement, and but for magnetic metals and some other magnets set the film's thinning and inner displacements and each slab's far face, which DFT holds as they are. r²SCAN+rVV10 in our DFT code (PAW, 480 eV, dipole correction) relaxed up to 6 Å on each side of the interface, and the same atoms of each slab alone, for up to three pairs of endings. The values are those of the pair with the highest work of separation less the cost of its two cuts, which is the potential's less what the bare slabs gain in DFT. Band edges are those of the unstrained bulk crystals in HSE06, plus any spin–orbit shift, lined up by the atoms' potentials in each slab's middle, and followed to the interface along any field there. The spin–orbit shifts of Bi₂Te₃ are HSE06's own, on that build. They're how far the whole zone's edges move, against the mean potential, when the coupling is turned on. The spin–orbit shifts of GeO₂ are from r²SCAN in VASP.", "check_against_measurements": {"summary": "The valence offsets were compared with published measurements on 103 pairs, whatever face was measured, and the conduction offsets on 40, many of them derived from measured gaps. They were 0.91 and 0.93 eV off (root mean square). Half of the valence offsets were within 0.38 eV, but 19 missed by over 1 eV, and the worst by 3.9 eV. Sorted afterwards, those with a face that is said to be made neutral by a partly filled plane, or with a warning of a field, did no better than predicting no change, and those with a gap of over 6 eV were about 1.2 eV off. The work and the dipole are unchecked. About a fifth of the library was added after this comparison: most of its magnets, ordered alloys and semimetals, every crystal of over 24 atoms, and those with Pr, Nd or a noble gas.", "properties": {"valence offset": {"bar": "missed, with a mean error in a change of 0.92 eV, against a bar of 0.35 and 1.76 for predicting no change", "least_change_taken_as_resolved": "0.95 eV"}, "conduction offset": {"bar": "missed, with a mean error in a change of 0.70 eV, against a bar of 0.35 and 1.42 for predicting no change", "least_change_taken_as_resolved": "0.95 eV"}}}, "known_limit": "Our DFT code often warns that a k-mesh, which is shifted off Γ, lacks the crystal's symmetry. For 107 bulk crystals with that warning, the HSE06 gaps were within 0.1 eV of VASP's. Its effect on the slabs is untested.", "warnings": ["Nothing tests how far the two crystals would react in time, or whether this interface could be grown. Other faces, endings or oxygen contents can give very different values."], "caution": "Some of these results are doubtful; see the notes after them.", "substrate": {"formula": "Bi2Te3", "space_group": "R-3m", "lattice_lengths_A": [4.393, 4.393, 31.582], "face": "(0001)", "cells_in_the_ending": 1, "outer_planes_before_relaxing": "Te, Bi at 1.7 Å", "on_the_relaxed_bare_face": "each element's outermost atom lies at a depth of 0.0 Å for Te and 1.7 Å for Bi", "hse06_gap_eV": 0.08, "r2scan_rvv10_gap_without_spin_orbit_coupling_eV": 0.72, "spin_orbit_coupling_included": true, "bare_ionisation_energy_eV": 5.3, "bare_electron_affinity_eV": 5.21}, "film": {"formula": "GeO2", "space_group": "P4_2/mnm", "lattice_lengths_A": [4.4, 4.4, 2.875], "face": "(101)", "cells_in_the_ending": 1, "outer_planes_before_relaxing": "O₂, Ge₂ at 0.7 Å, O₂ at 1.5 Å, O₂ at 2.4 Å", "on_the_relaxed_bare_face": "each element's outermost atom lies at a depth of 0.0 Å for O and 0.8 Å for Ge", "note": "The lattice lengths are the unstrained crystal's, and the bare levels the strained film's.", "hse06_gap_eV": 3.75, "r2scan_rvv10_gap_without_spin_orbit_coupling_eV": 2.51, "spin_orbit_coupling_included": true, "bare_ionisation_energy_eV": 8.85, "bare_electron_affinity_eV": 5.1}, "fit": "3 cells of GeO₂(101) on 4 of Bi₂Te₃(0001), with [010] along [1-210], in 66.9 Å² and 204 atoms; the film is strained by −0.1% and −3.5% in the plane and +1.3% along its normal", "values": {"valence_offset_eV": -3.16, "conduction_offset_eV": 0.51, "work_of_separation_J_per_m2": 0.28, "shortest_distance_across_A": 3.13, "interface_dipole_eV": 0.39, "alignment": "straddling (type I), with the lower conduction edge in Bi₂Te₃ and the higher valence edge in Bi₂Te₃"}, "standard_errors": {}, "definitions": {"valence_offset_eV": "The film's valence edge less the substrate's.", "conduction_offset_eV": "The film's conduction edge less the substrate's.", "work_of_separation_J_per_m2": "The energy to part the interface into two relaxed slabs, with the film still strained.", "shortest_distance_across_A": "The shortest distance between an atom of the substrate and one of the film.", "interface_dipole_eV": "How far joining raises the film's levels against the substrate's, from where a common vacuum level puts them."}, "search": ["the learned potential PET-MAD, with D3's dispersion, relaxed 32 placings, and has a work of separation of 0.31 J/m² for this one", "Bi₂Te₃ ends, before relaxing and in one cell of its face, in Te, Bi at 1.7 Å", "GeO₂ ends, before relaxing and in one cell of its face, in O₂, Ge₂ at 0.7 Å, O₂ at 1.5 Å, O₂ at 2.4 Å"], "other_endings": [], "bonding": "shortest distance across 3.13 Å (O–Te, the film's atom first); contacts within 1.17 times their covalent radii and 0.7 Å of both atoms' shortest: none", "structure": {"cell_A": [[4.393, 0.0, 0.0], [0.0, 15.218, 0.0], [0.0, 0.0, 64.0]], "symbols": "Te Bi Te Bi Te Te Bi Te Bi Te Te Bi Te Bi Te Te Bi Te Bi Te Te Bi Te Bi Te Te Bi Te Bi Te Te Bi Te Bi Te Te Bi Te Bi Te Te Bi Te Bi Te Te Bi Te Bi Te Te Bi Te Bi Te Te Bi Te Bi Te O O Ge Ge O O O O Ge Ge O O O O Ge Ge O O O O Ge Ge O O O O Ge Ge O O O O Ge Ge O O O O Ge Ge O O O O Ge Ge O O O O Ge Ge O O O O Ge Ge O O O O Ge Ge O O O O Ge Ge O O O O Ge Ge O O O O Ge Ge O O O O Ge Ge O O O O Ge Ge O O O O Ge Ge O O O O Ge Ge O O O O Ge Ge O O O O Ge Ge O O O O Ge Ge O O O O Ge Ge O O O O Ge Ge O O O O Ge Ge O O", "substrate_atoms": 60, "positions_from_the_learned_potential_A": [[0.01, 0.0, 6.93], [2.2, 1.27, 8.64], [0.0, 2.54, 10.7], [0.0, 0.0, 12.74], [2.2, 1.27, 14.46], [0.0, 2.54, 17.47], [2.2, 3.8, 19.19], [2.2, 1.27, 21.23], [0.0, 2.54, 23.26], [2.2, 3.8, 24.98], [2.2, 1.27, 28.0], [4.39, 2.54, 29.71], [4.39, 0.0, 31.74], [2.17, 1.28, 33.86], [4.38, 2.54, 35.55], [2.2, 3.81, 6.93], [0.01, 5.08, 8.64], [2.2, 6.34, 10.7], [2.2, 3.8, 12.74], [4.39, 5.07, 14.46], [2.2, 6.34, 17.47], [4.39, 7.61, 19.19], [4.39, 5.07, 21.23], [2.2, 6.34, 23.26], [4.39, 7.61, 24.98], [0.0, 5.07, 28.0], [2.2, 6.34, 29.71], [2.2, 3.8, 31.71], [4.38, 5.05, 33.78], [2.21, 6.32, 35.46], [0.01, 7.61, 6.93], [2.2, 8.88, 8.64], [0.0, 10.15, 10.7], [0.0, 7.61, 12.74], [2.2, 8.88, 14.46], [0.0, 10.15, 17.47], [2.2, 11.41, 19.19], [2.2, 8.88, 21.23], [0.0, 10.15, 23.26], [2.2, 11.41, 24.98], [2.2, 8.88, 28.0], [4.39, 10.15, 29.71], [0.01, 7.61, 31.74], [2.22, 8.89, 33.86], [0.03, 10.16, 35.55], [2.2, 11.42, 6.93], [0.01, 12.69, 8.64], [2.2, 13.95, 10.7], [2.2, 11.41, 12.74], [4.39, 12.68, 14.46], [2.2, 13.95, 17.47], [4.39, 15.22, 19.19], [4.39, 12.68, 21.23], [2.2, 13.95, 23.26], [4.39, 15.22, 24.98], [0.0, 12.68, 28.0], [2.2, 13.95, 29.71], [2.18, 11.41, 31.71], [0.01, 12.67, 33.78], [2.19, 13.93, 35.46], [0.48, 0.52, 57.07], [4.21, 13.2, 57.07], [3.66, 11.75, 56.24], [1.03, 14.29, 56.24], [2.06, 12.82, 55.6], [2.63, 0.14, 55.6], [0.41, 14.24, 54.52], [4.28, 11.71, 54.52], [3.41, 0.06, 53.85], [1.28, 12.75, 53.86], [2.08, 11.26, 53.11], [2.61, 13.8, 53.11], [0.42, 12.7, 52.15], [4.27, 0.02, 52.15], [3.44, 13.75, 51.42], [1.25, 1.07, 51.42], [2.1, 14.83, 50.67], [2.59, 12.29, 50.67], [0.39, 1.0, 49.73], [4.3, 13.69, 49.73], [3.44, 12.23, 48.98], [1.25, 14.77, 48.98], [2.1, 13.31, 48.23], [2.59, 0.63, 48.23], [0.39, 14.71, 47.29], [4.3, 12.17, 47.29], [3.44, 0.57, 46.54], [1.25, 13.25, 46.54], [2.1, 11.79, 45.79], [2.59, 14.33, 45.79], [0.39, 13.19, 44.85], [4.3, 0.5, 44.85], [3.44, 14.27, 44.1], [1.25, 11.73, 44.1], [2.07, 0.1, 43.36], [2.62, 12.78, 43.36], [0.41, 11.68, 42.4], [4.28, 14.22, 42.4], [3.48, 12.73, 41.67], [1.21, 0.05, 41.67], [2.09, 13.77, 40.99], [2.6, 11.24, 40.99], [0.43, 15.19, 39.9], [4.26, 12.65, 39.9], [3.23, 11.16, 39.28], [1.45, 13.69, 39.29], [2.03, 12.26, 38.43], [2.67, 14.79, 38.45], [0.48, 5.6, 57.07], [4.21, 3.06, 57.07], [3.66, 1.6, 56.24], [1.03, 4.14, 56.24], [2.06, 2.68, 55.6], [2.63, 5.22, 55.6], [0.41, 4.1, 54.52], [4.28, 1.56, 54.52], [3.41, 5.14, 53.85], [1.28, 2.6, 53.86], [2.08, 1.12, 53.11], [2.61, 3.65, 53.11], [0.42, 2.55, 52.15], [4.27, 5.09, 52.15], [3.44, 3.6, 51.42], [1.25, 6.14, 51.42], [2.1, 4.68, 50.67], [2.59, 2.15, 50.67], [0.39, 6.08, 49.73], [4.3, 3.54, 49.73], [3.44, 2.08, 48.98], [1.25, 4.62, 48.98], [2.1, 3.17, 48.23], [2.59, 5.7, 48.23], [0.39, 4.56, 47.29], [4.3, 2.02, 47.29], [3.44, 5.64, 46.54], [1.25, 3.1, 46.54], [2.1, 1.65, 45.79], [2.59, 4.18, 45.79], [0.39, 3.04, 44.85], [4.3, 5.58, 44.85], [3.44, 4.12, 44.1], [1.25, 1.58, 44.1], [2.07, 5.17, 43.36], [2.62, 2.64, 43.36], [0.41, 1.54, 42.4], [4.28, 4.07, 42.4], [3.48, 2.59, 41.67], [1.21, 5.12, 41.67], [2.09, 3.63, 40.98], [2.6, 1.09, 40.99], [0.43, 5.04, 39.9], [4.27, 2.51, 39.9], [3.24, 1.02, 39.29], [1.45, 3.55, 39.28], [2.04, 2.11, 38.43], [2.66, 4.65, 38.43], [0.48, 10.67, 57.07], [4.21, 8.13, 57.07], [3.66, 6.68, 56.24], [1.03, 9.21, 56.24], [2.06, 7.75, 55.6], [2.63, 10.29, 55.6], [0.41, 9.17, 54.52], [4.28, 6.63, 54.52], [3.41, 10.21, 53.85], [1.28, 7.67, 53.86], [2.08, 6.19, 53.11], [2.61, 8.73, 53.11], [0.42, 7.62, 52.15], [4.27, 10.16, 52.15], [3.44, 8.68, 51.42], [1.25, 11.21, 51.42], [2.1, 9.76, 50.67], [2.59, 7.22, 50.67], [0.39, 11.15, 49.73], [4.3, 8.61, 49.73], [3.44, 7.16, 48.98], [1.25, 9.69, 48.98], [2.1, 8.24, 48.23], [2.59, 10.77, 48.23], [0.39, 9.63, 47.29], [4.3, 7.1, 47.29], [3.44, 10.71, 46.54], [1.25, 8.18, 46.54], [2.1, 6.72, 45.79], [2.59, 9.26, 45.79], [0.39, 8.11, 44.85], [4.3, 10.65, 44.85], [3.44, 9.19, 44.1], [1.25, 6.66, 44.1], [2.07, 10.25, 43.36], [2.62, 7.71, 43.36], [0.41, 6.61, 42.4], [4.28, 9.15, 42.4], [3.48, 7.66, 41.67], [1.21, 10.2, 41.67], [2.08, 8.7, 40.99], [2.6, 6.16, 41.0], [0.42, 10.12, 39.9], [4.26, 7.58, 39.91], [3.24, 6.09, 39.29], [1.44, 8.63, 39.29], [2.02, 7.18, 38.46], [2.64, 9.72, 38.43]], "relaxed_positions_A": [[0.01, 0.0, 6.93], [2.2, 1.27, 8.64], [0.0, 2.54, 10.7], [0.0, 0.0, 12.74], [2.2, 1.27, 14.46], [0.0, 2.54, 17.47], [2.2, 3.8, 19.19], [2.2, 1.27, 21.23], [0.0, 2.54, 23.26], [2.2, 3.8, 24.98], [2.2, 1.27, 28.0], [4.39, 2.54, 29.71], [4.39, 0.01, 31.78], [2.17, 1.28, 33.87], [4.38, 2.55, 35.58], [2.2, 3.81, 6.93], [0.01, 5.08, 8.64], [2.2, 6.34, 10.7], [2.2, 3.8, 12.74], [4.39, 5.07, 14.46], [2.2, 6.34, 17.47], [4.39, 7.61, 19.19], [4.39, 5.07, 21.23], [2.2, 6.34, 23.26], [4.39, 7.61, 24.98], [0.0, 5.07, 28.0], [2.2, 6.34, 29.71], [2.2, 3.8, 31.74], [4.39, 5.06, 33.76], [2.21, 6.32, 35.46], [0.01, 7.61, 6.93], [2.2, 8.88, 8.64], [0.0, 10.15, 10.7], [0.0, 7.61, 12.74], [2.2, 8.88, 14.46], [0.0, 10.15, 17.47], [2.2, 11.41, 19.19], [2.2, 8.88, 21.23], [0.0, 10.15, 23.26], [2.2, 11.41, 24.98], [2.2, 8.88, 28.0], [4.39, 10.15, 29.71], [0.01, 7.61, 31.78], [2.23, 8.88, 33.86], [0.03, 10.16, 35.58], [2.2, 11.42, 6.93], [0.01, 12.69, 8.64], [2.2, 13.95, 10.7], [2.2, 11.41, 12.74], [4.39, 12.68, 14.46], [2.2, 13.95, 17.47], [4.39, 15.22, 19.19], [4.39, 12.68, 21.23], [2.2, 13.95, 23.26], [4.39, 15.22, 24.98], [0.0, 12.68, 28.0], [2.2, 13.95, 29.71], [2.18, 11.41, 31.74], [0.01, 12.68, 33.77], [2.16, 13.93, 35.47], [0.48, 0.54, 57.06], [4.21, 13.22, 57.05], [3.66, 11.76, 56.22], [1.03, 14.3, 56.22], [2.06, 12.84, 55.59], [2.63, 0.16, 55.59], [0.41, 14.26, 54.5], [4.28, 11.72, 54.5], [3.41, 0.08, 53.84], [1.28, 12.76, 53.84], [2.08, 11.28, 53.1], [2.61, 13.81, 53.1], [0.42, 12.71, 52.13], [4.27, 0.03, 52.14], [3.44, 13.76, 51.4], [1.25, 1.08, 51.4], [2.11, 14.84, 50.65], [2.59, 12.31, 50.65], [0.39, 1.02, 49.71], [4.3, 13.7, 49.71], [3.44, 12.24, 48.96], [1.25, 14.78, 48.96], [2.11, 13.32, 48.22], [2.59, 0.64, 48.22], [0.39, 14.72, 47.27], [4.3, 12.18, 47.27], [3.44, 0.58, 46.53], [1.25, 13.26, 46.53], [2.11, 11.81, 45.78], [2.59, 14.34, 45.78], [0.39, 13.2, 44.84], [4.3, 0.52, 44.84], [3.44, 14.28, 44.09], [1.25, 11.74, 44.09], [2.07, 0.11, 43.35], [2.62, 12.79, 43.35], [0.42, 11.69, 42.39], [4.28, 14.23, 42.39], [3.48, 12.74, 41.65], [1.22, 0.06, 41.65], [2.09, 13.78, 40.98], [2.61, 11.24, 40.98], [0.44, 15.21, 39.89], [4.27, 12.66, 39.89], [3.25, 11.17, 39.26], [1.45, 13.71, 39.27], [2.03, 12.25, 38.44], [2.68, 14.79, 38.46], [0.48, 5.61, 57.06], [4.21, 3.07, 57.05], [3.66, 1.62, 56.22], [1.03, 4.15, 56.22], [2.06, 2.69, 55.59], [2.63, 5.23, 55.59], [0.41, 4.11, 54.5], [4.28, 1.57, 54.5], [3.41, 5.15, 53.84], [1.28, 2.61, 53.84], [2.08, 1.13, 53.1], [2.61, 3.67, 53.1], [0.42, 2.57, 52.13], [4.27, 5.1, 52.14], [3.44, 3.62, 51.4], [1.25, 6.15, 51.4], [2.11, 4.7, 50.65], [2.59, 2.16, 50.65], [0.39, 6.09, 49.71], [4.3, 3.55, 49.71], [3.44, 2.1, 48.96], [1.25, 4.63, 48.96], [2.11, 3.18, 48.22], [2.59, 5.72, 48.22], [0.39, 4.57, 47.27], [4.3, 2.04, 47.27], [3.44, 5.65, 46.53], [1.25, 3.12, 46.53], [2.11, 1.66, 45.78], [2.59, 4.2, 45.78], [0.39, 3.05, 44.84], [4.3, 5.59, 44.84], [3.44, 4.13, 44.09], [1.25, 1.6, 44.09], [2.07, 5.18, 43.35], [2.62, 2.65, 43.35], [0.42, 1.55, 42.39], [4.28, 4.09, 42.39], [3.48, 2.6, 41.65], [1.21, 5.13, 41.65], [2.09, 3.63, 40.98], [2.61, 1.1, 40.98], [0.42, 5.06, 39.89], [4.27, 2.52, 39.9], [3.25, 1.03, 39.27], [1.44, 3.56, 39.26], [2.03, 2.1, 38.44], [2.67, 4.64, 38.44], [0.48, 10.68, 57.06], [4.21, 8.15, 57.05], [3.66, 6.69, 56.22], [1.03, 9.23, 56.22], [2.06, 7.77, 55.59], [2.63, 10.3, 55.59], [0.41, 9.18, 54.5], [4.28, 6.65, 54.5], [3.41, 10.22, 53.84], [1.28, 7.69, 53.84], [2.08, 6.2, 53.1], [2.61, 8.74, 53.1], [0.42, 7.64, 52.13], [4.27, 10.17, 52.14], [3.44, 8.69, 51.4], [1.25, 11.23, 51.4], [2.11, 9.77, 50.65], [2.59, 7.23, 50.65], [0.39, 11.16, 49.71], [4.3, 8.63, 49.71], [3.44, 7.17, 48.96], [1.25, 9.71, 48.96], [2.11, 8.25, 48.22], [2.59, 10.79, 48.22], [0.39, 9.65, 47.27], [4.3, 7.11, 47.27], [3.44, 10.73, 46.53], [1.25, 8.19, 46.53], [2.11, 6.73, 45.78], [2.59, 9.27, 45.78], [0.39, 8.13, 44.84], [4.3, 10.66, 44.84], [3.44, 9.21, 44.09], [1.25, 6.67, 44.09], [2.07, 10.26, 43.35], [2.62, 7.72, 43.36], [0.41, 6.62, 42.39], [4.28, 9.16, 42.39], [3.47, 7.67, 41.65], [1.22, 10.21, 41.65], [2.08, 8.71, 40.99], [2.61, 6.17, 40.99], [0.42, 10.13, 39.9], [4.25, 7.59, 39.9], [3.24, 6.1, 39.27], [1.44, 8.64, 39.27], [2.01, 7.18, 38.46], [2.65, 9.71, 38.44]], "largest_force_eV_per_A": 0.075}, "notes_on_the_results": {"warnings": ["Spin–orbit coupling may close or invert Bi₂Te₃'s gap, so its edges may be out by a few tenths of an eV.", "The comparison with measurements had no search of the whole zone, and took every spin–orbit shift from r²SCAN, so it doesn't test how the edges of Bi₂Te₃ are found here."]}, "run_times": ["structure search with the learned potential PET-MAD and D3 (204 atoms): 930 s on 16 vCPUs (AMD EPYC).", "r²SCAN+rVV10 potentials and edges of a bulk crystal in our DFT code, 2 runs (5 to 6 atoms): 4 to 7 s each on 16 vCPUs (AMD EPYC).", "HSE06 band edges of a bulk crystal in our DFT code, 2 runs (5 to 6 atoms): 5 to 10 s each on 16 vCPUs (AMD EPYC).", "r²SCAN+rVV10 relaxation of a slab in our DFT code, 3 runs (60 to 204 atoms): 28 to 3,870 s each on 16 vCPUs (AMD EPYC, Intel Xeon).", "r²SCAN+rVV10 single point of a slab in our DFT code (204 atoms): 459 s on 60 vCPUs (Intel Xeon).", "r²SCAN+rVV10 single point of a slab in our DFT code, 2 runs (60 to 144 atoms): 54 to 101 s each on 16 vCPUs (AMD EPYC, Intel Xeon).", "HSE06 band edges of Bi₂Te₃, at listed points and over the zone, in our DFT code (5 atoms): 14 s on 16 vCPUs (AMD EPYC).", "HSE06 band edges of Bi₂Te₃ over the zone, without and with spin–orbit coupling, each started from r²SCAN, in our DFT code (5 atoms): 174 s on 16 vCPUs (Intel Xeon).", "HSE06 band edges of GeO₂, at listed points and over the zone, in our DFT code (6 atoms): 7 s on 16 vCPUs (AMD EPYC)."]}